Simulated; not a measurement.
{"formula": "Ra5SrO6", "space_group": "C2/m", "property": "effective masses", "method": {"name": "r²SCAN without spin–orbit coupling or phonons, as the bare bands' conductivity masses, averaged over each edge's carriers at 300 K", "program": "The DFT code and BoltzTraP2 26.3.1", "known_error": "In our tests against HSE06 with spin–orbit coupling, r²SCAN's mean masses were 8% off for the electrons of 12 semiconductors and 13% off for the holes of nine, which were mostly too light."}, "notes": ["A carrier's mass is the harmonic mean over directions.", "The distance to the next band is the least at one k-point, among the states within 0.1 eV of the edge.", "Spin–orbit coupling on its heavy atoms can change the masses markedly.", "Coordinates of k are in the reciprocal axes of the conventional cell.", "The remaining notes are on the crystal's structure and ground state.", "Nearly all the compounds of Ra from which the hull is built are copies of like elements' compounds, so a missing competing phase is likelier than usual.", "The gap in r²SCAN is typically 20 to 30% too narrow, by our tests.", "With spin–orbit coupling a gap in r²SCAN is usually too narrow, so it needn't be nearer the real one than the gap without."], "values": {"electron_mass_mₑ": 0.52, "electron_masses_by_direction_mₑ": {"along [101]": 0.45, "along b": 0.48, "along [10−1]": 0.66}, "electron_density_of_states_mass_mₑ": 0.84, "effective_density_of_conduction_states_at_300_K_per_cm3": 1.9e+19, "conduction_bottom_at": "zone-boundary point k = (0, 1, 0)", "distance_to_the_next_conduction_band_eV": 0.98, "hole_mass_mₑ": 1.0, "hole_masses_by_direction_mₑ": {"along [10−1]": 0.4, "along [101]": 4.3, "along b": 6.0}, "hole_density_of_states_mass_mₑ": 2.7, "effective_density_of_valence_states_at_300_K_per_cm3": 1.1e+20, "valence_top_at": "zone-boundary point k = (0, 1, 0)", "distance_to_the_next_valence_band_eV": 0.12}, "structure": {"cell": {"a": 6.911, "b": 11.975, "c": 6.886, "beta": 109.44}, "sites": [["Ra", "2a", 0, 0, 0], ["Ra", "4g", 0, 0.3364, 0], ["Ra", "4h", 0, 0.1675, 0.5], ["Sr", "2d", 0, 0.5, 0.5], ["O", "4i", 0.2665, 0, 0.7447], ["O", "8j", 0.2362, 0.3434, 0.7397]], "relaxed_in": "r²SCAN", "starting_structure": "a guess, made by putting other elements into another crystal's structure, with its cell estimated from like compounds, by learned potentials and a fit to DFT's volumes"}, "ground_state": {"method": "r²SCAN", "program": "dft", "energy_above_hull_meV_per_atom": 24, "magnetic_order": "none"}, "run_times": {"this_property": ["r²SCAN single point with band energies, 5 runs (12 atoms, 36 k-points): from 6 s (bands at 68 k-points) to 48 s (bands at 320 k-points) on 16 vCPUs, summing to 2.9 min.", "BoltzTraP2, band interpolation and Boltzmann transport (12 atoms, 6 bands, 588 irreducible k-points): 7 s on 4 vCPUs (Intel Xeon).", "Together these used 47 vCPU-minutes."]}}